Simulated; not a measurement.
{"property": "segregation of a dopant, solute or vacancy to a planar fault", "host": "Ge", "host_structure": "diamond-cubic", "fault": "coherent twin boundary on (1 1 1)", "guest": "interstitial Au, at a charge of +1", "series": ["Interstitials at the coherent twin boundary on (1 1 1) in diamond-cubic Ge"], "definition": "A segregation energy is that of the cell with the guest at a site, less that with it at the reference, 6.6 Å from the fault's middle. A negative one means that the fault binds the guest. The cell has a uniform background of opposite charge, and no free carriers. The record is for this charge alone, which needn't be the stable one.", "method": "r²SCAN in VASP 6.6.1, with plane waves and PAW, in a fixed periodic cell of 240 sites, in which the faults lie 16 Å apart and the guest 13.9 Å from its images. The learned potential PET-MAD, which knows no charge, relaxed 17 starts, in the empty spheres and bonds near the fault and far from it. r²SCAN relaxed every atom from 16 starts, among them the potential's lowest forms, shaken and without symmetry. It took the PAW files Ge and Au, and our own optimiser moved the atoms. Any Bader charges are critic2's, on VASP's grid, and any moments are within the PAW spheres. The plane waves had a cutoff of 350 eV, with Gaussian smearing of 0.01 eV, and energies are taken to zero width. The k-mesh was 2×2×1, shifted off Γ. Each final structure was run with and without spin, unless it had closed shells and a gap of over 0.4 eV, and the lower state kept. HSE06 and PBEsol repeated the main sites as single points on r²SCAN's structures, at 350 and 350 eV. The structures were scaled by 1.004 for PBEsol, which brings the pure host to that functional's own volume. HSE06 began from r²SCAN's spin, at the one k-point (¼, ¼, ¼) and with a coarser grid for the orbitals, and its energies add r²SCAN's change from those to its own mesh and grid. There is no spin–orbit coupling, and no vibration or temperature. Neighbours are listed out to 3.00 Å, or to 1.22 times the nearest one's distance if that is more. The clean fault's and the perfect crystal's values are from smaller cells, with their own meshes and cutoffs. VASP's warning BRMIX is harmless where it comes from starting a charged cell with neutral atoms' densities.", "known_errors": "No segregation energy has been checked against a measurement. Wider or longer cells moved ten guests' energies by 0.003 eV (3%) on average, and at most by 0.019. A search with about three times the starts, and harder shakes, changed one of 32 cases drawn at random by over 0.01 eV: an interstitial H, by 0.08. None of those guests had a lone pair. Any checks and tests that are quoted were made in another program, our DFT code, on like cells. On 33 cases in semiconductors, the two programs' segregation energies differed on average by 0.005 eV (2%) in r²SCAN and 0.004 (2%) in HSE06, and at most by 0.04 of 1.5 eV.", "segregation_energy_on_the_lowest_site_found_in_the_fault's_own_layers_eV": {"r2SCAN": -0.122, "HSE06": -0.1, "PBEsol": -0.108}, "agreement": "The methods agree on the sign. They span 0.022, or 20% of their mean size.", "sites": [{"height_ang": 0.0, "segregation_energy_eV": {"r2SCAN": -0.025}, "r2SCAN": {"neighbours_ang": "2 Ge at 2.529, 2 Ge at 2.534, 2 Ge at 2.594", "bader_charge_e": -0.5, "gap_on_a_mesh_that_misses_the_band_edges_eV": 0.65}}, {"height_ang": 0.0, "segregation_energy_eV": {"r2SCAN": 0.058}, "r2SCAN": {"neighbours_ang": "3 Ge at 2.688, 3 Ge at 2.694, 3 Ge at 3.177, 3 Ge at 3.180", "bader_charge_e": -0.2, "gap_on_a_mesh_that_misses_the_band_edges_eV": 0.14}}, {"height_ang": 1.58, "segregation_energy_eV": {"r2SCAN": -0.122, "HSE06": -0.1, "PBEsol": -0.108}, "r2SCAN": {"neighbours_ang": "1 Ge at 2.533, 2 Ge at 2.542, 2 Ge at 2.551, 1 Ge at 2.555", "bader_charge_e": -0.4, "gap_on_a_mesh_that_misses_the_band_edges_eV": 0.66}}, {"height_ang": 3.27, "segregation_energy_eV": {"r2SCAN": -0.036}, "r2SCAN": {"neighbours_ang": "1 Ge at 2.539, 2 Ge at 2.546, 2 Ge at 2.551, 1 Ge at 2.559", "bader_charge_e": -0.4, "gap_on_a_mesh_that_misses_the_band_edges_eV": 0.75}}, {"height_ang": 3.28, "segregation_energy_eV": {"r2SCAN": -0.03}, "r2SCAN": {"neighbours_ang": "1 Ge at 2.540, 3 Ge at 2.548, 2 Ge at 2.553", "bader_charge_e": -0.4, "gap_on_a_mesh_that_misses_the_band_edges_eV": 0.78}}, {"height_ang": 4.9, "segregation_energy_eV": {"r2SCAN": 0.023}, "r2SCAN": {"neighbours_ang": "2 Ge at 2.541, 2 Ge at 2.545, 2 Ge at 2.550", "bader_charge_e": -0.4, "gap_on_a_mesh_that_misses_the_band_edges_eV": 0.77}}, {"height_ang": -6.57, "role": "the reference", "stands_at_eV": 0.0, "r2SCAN": {"neighbours_ang": "4 Ge at 2.547, 2 Ge at 2.552", "bader_charge_e": -0.4, "gap_on_a_mesh_that_misses_the_band_edges_eV": 0.79}}, {"height_ang": 6.57, "segregation_energy_eV": {"r2SCAN": 0.006}, "r2SCAN": {"neighbours_ang": "5 Ge at 2.547, 1 Ge at 2.551", "bader_charge_e": -0.4, "gap_on_a_mesh_that_misses_the_band_edges_eV": 0.79}}, {"height_ang": -8.2, "segregation_energy_eV": {"r2SCAN": 0.029}, "r2SCAN": {"neighbours_ang": "2 Ge at 2.542, 4 Ge at 2.547", "bader_charge_e": -0.4, "gap_on_a_mesh_that_misses_the_band_edges_eV": 0.74}}], "clean_fault_r2SCAN": {"energy_mJ_per_m2": 33.8, "expansion_along_the_normal_ang": 0.009, "volume_for_each_site_ang3": 22.92}, "perfect_crystal_r2SCAN": {"space_group": "Fd-3m (227)", "unstrained_cell_to_which_the_indices_refer": {"a_ang": 5.68, "b_ang": 5.68, "c_ang": 5.68, "alpha": 90.0, "beta": 90.0, "gamma": 90.0}, "bulk_modulus_at_fixed_shape_and_sites_GPa": 73, "unstrained_gap_on_its_own_denser_mesh_eV": 0.37}, "structures_r2SCAN": {"about": "The atoms are those nearest the guest, in Å from it, with z along the fault's normal.", "cell_ang": [[12.049, -6.957, 0.0], [0.0, 13.913, 0.0], [0.0, 0.0, 32.812]], "at_a_height_of_1.58_ang": ["Au 0.000 0.000 0.000", "Ge 2.171 1.250 -0.378", "Ge 0.006 -2.514 -0.374", "Ge -2.176 1.260 -0.374", "Ge -2.162 -1.248 0.515", "Ge -0.010 2.500 0.514", "Ge 2.162 -1.261 0.513", "Ge -2.039 1.175 -2.842", "Ge 2.038 1.175 -2.846", "Ge 0.000 -2.356 -2.843", "Ge -0.001 -0.002 3.731", "Ge -0.002 2.345 2.965", "Ge 2.031 -1.177 2.965", "Ge -2.032 -1.175 2.967", "Ge -0.002 2.312 -3.638", "Ge -2.006 -1.160 -3.636", "Ge 2.003 -1.160 -3.638"], "at_the_reference": ["Au 0.000 0.000 0.000", "Ge -1.081 -0.624 -2.217", "Ge 1.083 -1.889 -1.319", "Ge -1.096 1.882 -1.321", "Ge 1.102 -1.872 1.335", "Ge -1.073 1.894 1.330", "Ge 1.084 0.630 2.223", "Ge -2.965 -1.710 1.222", "Ge 2.971 1.717 -1.211", "Ge -0.991 -2.922 2.081", "Ge -3.037 -1.752 -1.248", "Ge 3.034 -0.598 -2.071", "Ge -3.027 0.605 2.081", "Ge 0.998 2.929 -2.071", "Ge 3.042 1.759 1.258"]}, "run_times": ["r²SCAN relaxation of the perfect crystal, in VASP (2 atoms): 169 s on 16 vCPUs (AMD EPYC).", "r²SCAN relaxation of a fault, with single points of it and of the perfect crystal, in VASP (20 atoms): 282 s on 32 vCPUs (AMD EPYC).", "a search of a guest's sites and forms on the learned potential PET-MAD (240 atoms): 208 s on 16 vCPUs (AMD EPYC).", "r²SCAN runs of the wide cell without a guest, in VASP, 2 runs (240 atoms): 667 to 3,998 s each on 32 vCPUs (AMD EPYC).", "r²SCAN relaxation and single point of a guest at one site, in VASP, 16 runs (241 atoms): 2,394 to 11,509 s each on 32 vCPUs (AMD EPYC, Intel Xeon).", "HSE06 single points on r²SCAN's structures, in VASP, 2 runs (241 atoms): 4,874 to 6,536 s each on 32 vCPUs (AMD EPYC, Intel Xeon).", "PBEsol search for the perfect crystal's volume, in VASP (2 atoms): 15 s on 16 vCPUs (AMD EPYC).", "PBEsol single points on r²SCAN's structures, in VASP, 2 runs (241 atoms): 480 to 2,406 s each on 32 vCPUs (AMD EPYC)."]}